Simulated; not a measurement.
{"series": "Core-level shifts of the host's atoms around a guest on a site of O next to an interstitial Ga in β-Ga₂O₃", "what_changes": "the guest and the charge, and with them at times the shape or the kind of site", "about": "These values are gathered from the members' own records, and the series may have further members that aren't given here. A pair of members is compared in the methods that have both. The methods disagree on it if two put it in opposite orders, each by more than any stated margin, and it's otherwise too close to tell if one is within that margin. Signs are counted likewise. A percentage is null where the mean size is within the margin. Agreement between methods doesn't show that they're right.", "quantities": [{"quantity": "the Ga 2p shift of the defect's own Ga, or else of the one whose bonds it changes most, or if our count of bonds finds none, of the one within 5.5 Å that has the largest initial-state shift, against its own site in the perfect crystal (or, if it's on none, the mean of the sites), in eV", "methods_and_checks": ["Each is a ΔSCF shift in VASP, with a whole core hole, on r²SCAN's structure in a cell of 170 sites, and is positive for a higher binding energy. A small v is a vacancy. This method missed its lab check: r²SCAN's shifts of hosts' atoms were a mean 56% off those measured for the same bonds at surfaces, at interfaces and in films, mostly too large at charged defects and too small at neutral ones, and its shifts of guests were 89% off. That of Si–H in silicon had the wrong sign, and no metal's line was checked."], "members": [{"member": "C_O–Ga_i(+1)", "note": "The Ga is part of the defect itself, on no site of Ga's own or sharing one, and has 1 C at 1.82 Å, 3 O at 1.87 to 1.94 Å and 1 Ga at 2.52 Å. The empty site of Ga is of kind 1 of 2, which has 4 O at 1.84 to 1.87 Å in the perfect crystal. The site of O that holds C is of kind 3 of 3, which has 3 Ga at 1.84 to 1.94 Å in the perfect crystal.", "r²SCAN": 0.05, "HSE06": 0.03, "PBEsol": 0.11}, {"member": "C_O–Ga_i(+3)", "note": "The Ga is part of the defect itself, on no site of Ga's own or sharing one, and has 3 O at 1.80 to 2.00 Å and 1 C at 1.91 Å. The empty site of Ga is of kind 1 of 2, which has 4 O at 1.84 to 1.87 Å in the perfect crystal. The site of O that holds C is of kind 2 of 3, which has 3 Ga at 1.84 to 1.94 Å in the perfect crystal.", "r²SCAN": 1.03, "HSE06": 1.02, "PBEsol": 0.99}, {"member": "N_O–Ga_i(+2)", "note": "The Ga is part of the defect itself, on no site of Ga's own or sharing one, and has 1 N at 1.81 Å, 3 O at 1.85 to 1.90 Å and 1 Ga at 2.53 Å. The empty site of Ga is of kind 1 of 2, which has 4 O at 1.84 to 1.87 Å in the perfect crystal. The site of O that holds N is of kind 3 of 3, which has 3 Ga at 1.84 to 1.94 Å in the perfect crystal.", "r²SCAN": 0.93, "HSE06": 0.93, "PBEsol": 0.93}, {"member": "N_O–Ga_i(0)", "note": "The Ga is part of the defect itself, on no site of Ga's own or sharing one, and has 3 O at 1.88 to 2.15 Å, 1 N at 1.93 Å and 1 Ga at 2.23 Å. The site of O that holds N is of kind 2 of 3, which has 3 Ga at 1.84 to 1.94 Å in the perfect crystal.", "r²SCAN": -0.91, "HSE06": -1.0, "PBEsol": -0.78}, {"member": "S_O–Ga_i(+1)", "note": "The Ga is part of the defect itself, on no site of Ga's own or sharing one, and has 3 O at 1.95 to 2.01 Å, 1 Ga at 2.23 Å and 1 S at 2.31 Å. The empty site of Ga is of kind 2 of 2, which has 6 O at 1.94 to 2.08 Å in the perfect crystal. The site of O that holds S is of kind 3 of 3, which has 3 Ga at 1.84 to 1.94 Å in the perfect crystal.", "r²SCAN": -0.58, "HSE06": -0.68, "PBEsol": -0.45}, {"member": "S_O–Ga_i(+3)", "note": "The Ga is part of the defect itself, on no site of Ga's own or sharing one, and has 4 O at 1.75 to 1.90 Å and 1 Ga at 2.60 Å. The empty site of Ga is of kind 1 of 2, which has 4 O at 1.84 to 1.87 Å in the perfect crystal. The site of O that holds S is of kind 3 of 3, which has 3 Ga at 1.84 to 1.94 Å in the perfect crystal.", "r²SCAN": 1.72, "HSE06": 1.75, "PBEsol": 1.65}], "agreement": {"margin": 0.1, "all methods": {"on_each_member's_sign": {"agree": 5, "disagree": 0, "too_close_to_tell": 1}, "on_each_pair's_order": {"agree": 14, "disagree": 0, "too_close_to_tell": 1}}, "HSE06 against r²SCAN": {"on_each_member's_sign": {"agree": 5, "disagree": 0, "too_close_to_tell": 1}, "on_each_pair's_order": {"agree": 14, "disagree": 0, "too_close_to_tell": 1}, "mean_difference": -0.0317, "mean_absolute_difference_as_percent_of_the_mean_size": 4.8, "mean_absolute_difference_in_changes_between_members_as_percent_of_their_mean_size": 4.9}, "PBEsol against r²SCAN": {"on_each_member's_sign": {"agree": 5, "disagree": 0, "too_close_to_tell": 1}, "on_each_pair's_order": {"agree": 14, "disagree": 0, "too_close_to_tell": 1}, "mean_difference": 0.035, "mean_absolute_difference_as_percent_of_the_mean_size": 8.2, "mean_absolute_difference_in_changes_between_members_as_percent_of_their_mean_size": 8.3}}}, {"quantity": "the O 1s shift of any O that is bonded to H, or else of the defect's own O, or else of the one whose bonds it changes most, or if our count of bonds finds none, of the one within 5.5 Å that has the largest initial-state shift, against its own site in the perfect crystal (or, if it's on none, the mean of the sites), in eV", "methods_and_checks": ["Each is a ΔSCF shift in VASP, with a whole core hole, on r²SCAN's structure in a cell of 170 sites, and is positive for a higher binding energy. A small v is a vacancy. This method missed its lab check: r²SCAN's shifts of hosts' atoms were a mean 56% off those measured for the same bonds at surfaces, at interfaces and in films, mostly too large at charged defects and too small at neutral ones, and its shifts of guests were 89% off. That of Si–H in silicon had the wrong sign, and no metal's line was checked."], "members": [{"member": "C_O–Ga_i(+1)", "note": "The O is on or near a site of its own, 2.0 Å from the nearest part of the defect, and has 4 Ga at 1.90 to 2.05 Å. The empty site of Ga is of kind 1 of 2, which has 4 O at 1.84 to 1.87 Å in the perfect crystal. The site of O that holds C is of kind 3 of 3, which has 3 Ga at 1.84 to 1.94 Å in the perfect crystal.", "r²SCAN": 0.84, "HSE06": 0.86, "PBEsol": 0.81}, {"member": "C_O–Ga_i(+3)", "note": "The O is on or near a site of its own, 1.6 Å from the nearest part of the defect, and has 1 C at 1.56 Å and 3 Ga at 1.98 to 2.17 Å. The empty site of Ga is of kind 1 of 2, which has 4 O at 1.84 to 1.87 Å in the perfect crystal. The site of O that holds C is of kind 2 of 3, which has 3 Ga at 1.84 to 1.94 Å in the perfect crystal.", "r²SCAN": 2.66, "HSE06": 2.69, "PBEsol": 2.65}, {"member": "N_O–Ga_i(+2)", "note": "The O is on or near a site of its own, 2.0 Å from the nearest part of the defect, and has 4 Ga at 1.89 to 2.07 Å. The empty site of Ga is of kind 1 of 2, which has 4 O at 1.84 to 1.87 Å in the perfect crystal. The site of O that holds N is of kind 3 of 3, which has 3 Ga at 1.84 to 1.94 Å in the perfect crystal.", "r²SCAN": 1.24, "HSE06": 1.27, "PBEsol": 1.2}, {"member": "N_O–Ga_i(0)", "note": "The O is on or near a site of its own, 1.9 Å from the nearest part of the defect, and has 3 Ga at 1.81 to 1.88 Å. It was chosen for its initial-state shift. The site of O that holds N is of kind 2 of 3, which has 3 Ga at 1.84 to 1.94 Å in the perfect crystal. Another O's initial-state shift in r²SCAN is the other way, +0.32 eV against this one's -0.46.", "r²SCAN": -0.55, "HSE06": -0.59, "PBEsol": -0.46}, {"member": "S_O–Ga_i(+1)", "note": "The O is on or near a site of its own, 2.1 Å from the nearest part of the defect, and has 4 Ga at 1.90 to 2.13 Å. It was chosen for its initial-state shift. The empty site of Ga is of kind 2 of 2, which has 6 O at 1.94 to 2.08 Å in the perfect crystal. The site of O that holds S is of kind 3 of 3, which has 3 Ga at 1.84 to 1.94 Å in the perfect crystal.", "r²SCAN": 0.91, "HSE06": 0.92, "PBEsol": 0.89}, {"member": "S_O–Ga_i(+3)", "note": "The O is on or near a site of its own, 1.9 Å from the nearest part of the defect, and has 4 Ga at 1.90 to 2.15 Å. It was chosen for its initial-state shift. The empty site of Ga is of kind 1 of 2, which has 4 O at 1.84 to 1.87 Å in the perfect crystal. The site of O that holds S is of kind 3 of 3, which has 3 Ga at 1.84 to 1.94 Å in the perfect crystal.", "r²SCAN": 1.83, "HSE06": 1.87, "PBEsol": 1.75}], "agreement": {"margin": 0.1, "all methods": {"on_each_member's_sign": {"agree": 6, "disagree": 0}, "on_each_pair's_order": {"agree": 14, "disagree": 0, "too_close_to_tell": 1}}, "HSE06 against r²SCAN": {"on_each_member's_sign": {"agree": 6, "disagree": 0}, "on_each_pair's_order": {"agree": 14, "disagree": 0, "too_close_to_tell": 1}, "mean_difference": 0.015, "mean_absolute_difference_as_percent_of_the_mean_size": 2.1, "mean_absolute_difference_in_changes_between_members_as_percent_of_their_mean_size": 2.4}, "PBEsol against r²SCAN": {"on_each_member's_sign": {"agree": 6, "disagree": 0}, "on_each_pair's_order": {"agree": 14, "disagree": 0, "too_close_to_tell": 1}, "mean_difference": -0.015, "mean_absolute_difference_as_percent_of_the_mean_size": 3.4, "mean_absolute_difference_in_changes_between_members_as_percent_of_their_mean_size": 4.9}}}]}